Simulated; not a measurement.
{"formula": "FrCuAlF6", "space_group": "Imma", "property": "effective masses", "method": {"name": "r²SCAN without spin–orbit coupling or phonons, as the bare bands' conductivity masses, averaged over each edge's carriers at 300 K", "program": "The DFT code and BoltzTraP2 26.3.1"}, "notes": ["A carrier's mass is the harmonic mean over directions.", "The distance to the next band is the least at one k-point, among the states within 0.1 eV of the edge.", "The moments are held in their order, which a real crystal may have lost at 300 K. Another order, even of nearly the same energy, can halve or double a heavy mass.", "Values are capped at 50 mₑ. A heavier mass is only rough, and the interpolation's noise can make it far too light.", "Coordinates of k are in the reciprocal axes of the conventional cell.", "The remaining notes are on the crystal's structure and ground state.", "Nearly all the compounds of Fr from which the hull is built are copies of like elements' compounds, so a missing competing phase is likelier than usual.", "r²SCAN can choose the wrong magnetic order, or give one to a crystal that really has none."], "caution": "Some of these results are doubtful; see the notes after them.", "values": {"electron_mass_mₑ": 21, "electron_masses_by_direction_mₑ": {"along a": 7.4, "along c": "over 50", "along b": "over 50"}, "electron_density_of_states_mass_mₑ": 16, "effective_density_of_conduction_states_at_300_K_per_cm3": 1.6e+21, "conduction_bottom_at": "zone-boundary point k = (0.5, 0, 0.5)", "distance_to_the_next_conduction_band_of_its_spin_eV": 3.53, "hole_mass_mₑ": "over 50", "hole_masses_by_direction_mₑ": {"along c": "over 50", "along b": "over 50", "along a": "over 50"}, "hole_density_of_states_mass_mₑ": 29, "effective_density_of_valence_states_at_300_K_per_cm3": 3.8e+21, "valence_top_at": "zone-boundary point k = (0, 0, 1)", "distance_to_the_next_valence_band_of_its_spin_eV": 0.71}, "structure": {"cell": {"a": 7.081, "b": 7.161, "c": 10.328}, "sites": [["Fr", "4e", 0, 0.25, 0.6293], ["Cu", "4c", 0.25, 0.25, 0.25], ["Al", "4a", 0, 0, 0], ["F", "4e", 0, 0.25, 0.3169], ["F", "4e", 0, 0.25, 0.9548], ["F", "16j", 0.1797, 0.041, 0.1187]], "relaxed_in": "r²SCAN", "starting_structure": "a guess, made by putting other elements into another crystal's structure, with its cell estimated from like compounds, by learned potentials and a fit to DFT's volumes"}, "ground_state": {"method": "r²SCAN", "program": "dft", "energy_above_hull_meV_per_atom": 0, "magnetic_order": "antiferromagnetic"}, "notes_on_the_results": {"notes": ["Electrons, whose edge lies at the zone-boundary point k = (0.5, 0, 0.5): 7.42 mₑ along a, 160 along c and 220 along b, with a harmonic mean of 20.6. Their density-of-states mass, with all bands and valleys, is 16.1 mₑ. At the edge's own wavevector, the next band of its spin lies 5.13 eV higher. Among the states within 0.1 eV of the edge, that vertical distance falls to about 3.53 eV.", "Holes, whose edge lies at the zone-boundary point k = (0, 0, 1): 130 mₑ along c, 180 along b and 1400 along a, with a harmonic mean of 220. Their density-of-states mass, with all bands and valleys, is 28.5 mₑ. At the edge's own wavevector, the next band of its spin lies 0.75 eV lower. Among the states within 0.1 eV of the edge, that vertical distance falls to about 0.71 eV.", "The gap of these bands, 1.20 eV, is well under HSE06's, 4.65, but HSE06 can overstate the gaps of such compounds, so either may be the nearer.", "The remaining notes are on the crystal's structure and ground state.", "Without a U, the gap in r²SCAN of a compound with moments on an open d shell can be several times too narrow."], "on_the_method": {"known_error": "We have no test on magnets or on bands as narrow as its electrons' and holes', whose masses depend strongly on the functional, and whose real carriers often hop as small polarons."}}, "run_times": {"this_property": ["r²SCAN single point with band energies, 4 runs (18 atoms, 144 k-points, spin-polarised): from 57 s (bands at 58 k-points) to 1.8 min (bands at 320 k-points) on 16 vCPUs (Intel Xeon), summing to 5.5 min.", "BoltzTraP2, band interpolation and Boltzmann transport (18 atoms, 4 bands, 249 irreducible k-points): 2 s on 4 vCPUs (AMD EPYC).", "Together these used 89 vCPU-minutes."]}}